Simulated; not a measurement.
{"formula": "La3LuCu2O8", "space_group": "P4mm", "property": "magnetic ground state among collinear orders", "method": {"name": "r²SCAN", "program": "dft", "known_error": "On oxides and halides that come out as metals without a U in our tests, it told rightly whether a magnet has a net moment or is an antiferromagnet in 25 of 44, and gave moments to 32 of 38 that have no magnetic order. Its competing phases and elements may have used any of our builds. Put on one zero, their energies agreed within 0.13 meV per atom in nine of ten, but about one magnetic run in fifty ended in another state."}, "notes": ["The moments are spins alone, and a site's is that within a sphere whose radius is about 0.4 of its atom's shortest bond.", "A label such as Cu1 counts that element's sites, in the structure's order.", "Without a U, r²SCAN can turn an insulating oxide or halide with moments into a metal.", "r²SCAN can give a metal moments that are too large, or that the real one lacks, and can choose the wrong order."], "caution": "Some of these results are doubtful; see the notes after them.", "values": {"magnetic_order": "antiferromagnetic", "kind_of_order_is_decided_in_this_method": true, "net_moment_μB_per_formula_unit": 0.0, "site_moments_μB": {"Cu1": [0.49, -0.49], "Cu2": [0.47, -0.47]}, "list_of_orders": [{"order": "the ground state's order (spins opposed in all of the Cu1–Cu1 pairs at 3.94 Å, all of the Cu2–Cu2 pairs at 3.94 Å and half of the Cu1–Cu2 pairs at 6.55 Å)", "energy_meV_per_magnetic_atom": -35}, {"order": "weak moments (0.1 μB on Cu)", "energy_meV_per_magnetic_atom": 0}]}, "structure": {"cell": {"a": 3.938, "c": 12.342}, "sites": [["La", "1a", 0, 0, 0], ["La", "1a", 0, 0, 0.3053], ["La", "1b", 0.5, 0.5, 0.516], ["Lu", "1b", 0.5, 0.5, 0.807], ["Cu", "1a", 0, 0, 0.672], ["Cu", "1b", 0.5, 0.5, 0.1522], ["O", "2c", 0.5, 0, 0.1516], ["O", "2c", 0.5, 0, 0.4099], ["O", "2c", 0.5, 0, 0.6686], ["O", "2c", 0.5, 0, 0.8938]], "relaxed_in": "r²SCAN", "starting_structure": "a guess, made by putting other elements into another crystal's structure, and relaxing or resizing it with learned potentials"}, "ground_state": {"method": "r²SCAN", "program": "dft", "energy_above_hull_meV_per_atom": 35}, "notes_on_the_results": {"notes": ["By their coarse meshes of k-points, the list's energies can be several meV off.", "Spins are opposed in all of the Cu1–Cu1 pairs at 3.94 Å and in all of the Cu2–Cu2 pairs at 3.94 Å. The spins form alternating (110) layers, 2.8 Å apart. The pairs that O bridges at over 140° are Cu–O–Cu at 3.94 Å (178 to 180°), all opposed.", "This is the lowest state found from eight collinear starts. The list's distances and energies, per Cu, are from rougher runs with fewer k-points, on the structure relaxed from parallel spins. With the two compared states relaxed and with the full k-points, this state lies 43 meV per Cu below the state without moments."]}}